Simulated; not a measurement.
{"reaction": "Mo(CH2CHCH2)Cp(CO)2 + SiHCl3 → Mo(SiCl3)Cp(CO)2 + CH3CHCH2", "what": "Silylation in the gas: the SiCl3 of SiHCl3 takes the place of CH2CHCH2 on Mo, and that leaves with its H.", "abbreviations": {"Cp": "cyclopentadienyl, C5H5", "CH2CHCH2": "allyl"}, "about": "One reaction of two uncharged molecules in the gas. The first is a precursor for atomic layer or chemical vapour deposition, a fragment of one or the product of its earlier exchanges, and the other a co-reactant, etchant, by-product or radical that it may meet. Such reactions run where doses overlap, and are only analogues of those on a surface. The reaction was listed by rule, so the same pair may react faster in another way, and its molecules may never have been made. Each is taken as a monomer, though some, such as BH3 and many of Al's, dimerise. Formulas show which atoms are joined, and no multiple bonds.", "method": {"program": "PySCF 2.15.1, in Gaussian basis sets with density fitting. Elements beyond Kr have scalar-relativistic core potentials, and lighter ones no relativity.", "search": "The learned potential OrbMol-v2 searched each molecule's shapes, conformers and spins. It sought the path from random guesses with the bonds half made, and by drawing the free molecules together, and followed each saddle down on both sides. Isomers of one complex are taken to interconvert freely.", "structures": "The lowest few forms of each molecule and the lowest path's saddles were relaxed in ωB97X-D3(BJ), in def2-TZVP with def2-SVP on C and H. So were that path's intermediates, and the reactants' complex and the deepest one where the potential binds them by over 34 kJ/mol, in one whole spin. That functional also gave the harmonic vibrations (by finite differences), the dipoles, the Mayer bond orders and the Hirshfeld charges, whose free atoms are spherical, spin-restricted Hartree–Fock ones.", "energies": "Single points on those structures in def2-TZVPD, with no counterpoise correction. ωB97M-V is the main method, and each molecule has the spin that is lowest in it. Open shells are unrestricted, and so is a singlet saddle, pair's complex or molecule with a partly filled d shell, where ωB97X-D3(BJ) finds that lower. Those states were tested for stability only in that functional, from which the others start. The d⁰ molecules of Cr, Ru and Os were tested too, unless a doubt says otherwise, but are taken as open shells only where all four functionals prefer that by 8 kJ/mol or more, since exact exchange favours it. Other singlet molecules are restricted and untested. r²SCAN has no exact exchange, and usually puts barriers too low. Spin–orbit coupling is left out, but for the levels of free O, OH and halogen atoms, which are from separate first-order PBE0 runs in our DFT code.", "thermal_terms": "Ideal gases at 1 bar, of rigid rotors with unscaled harmonic vibrations, each in one conformer. The entropy of modes under about 100 cm⁻¹ is damped by Grimme's formula. All the methods share these terms."}, "known_errors": ["Against measurements on small molecules, ωB97M-V missed three of our five marks. Its reaction enthalpies are off by 7 kJ/mol on average (8%) in 27 cases with no transition metal, which passed, and by 20 (24%) in 14 with one, which missed. Its 16 rates of abstraction are off threefold on average, which passed. Its 12 other rates are off twentyfold, and their changes between like cases by 106%, which missed. The worst are its only two of transition metals: Ti(NMe2)4 with NH3 is ten million times too slow, for no known reason, and Fe(CO)4 with H2, which changes spin, 20,000 times too fast. Its 20 activation energies are off by 7 kJ/mol (42%), which missed. In that order CCSD(T), which lacks that Ti case, is off by 6%, 16%, elevenfold, eightfold and 21%. Four more cases have no calculated rate. Nearly all the rates are of silanes and germanes, and none is of Mo, W, Ru, Rh or Ir, nor of an exchange between centres, a silylation, an addition to an oxo or a transfer of O.", "In 47 random cases with a rate, most of them small, a separate search from other random starts gave one over ten times higher in 1 (2%), by 300,000 times, and over ten times lower in 2.", "DFT refines only the potential's lowest saddle for a stage, unless that fails. "], "molecules": {"Mo(CH2CHCH2)Cp(CO)2": {"spin": "singlet", "reacting_bonds": ["Mo–C 2.20 Å, order 0.59; summed over that group's 3 donor atoms, 1.98"], "charges_e": ["Mo +0.38"], "dipole_D": 3.95, "symmetry_number": 1}, "SiHCl3": {"spin": "singlet", "reacting_bonds": ["H–Si 1.47 Å, order 0.94"], "dipole_D": 0.83, "symmetry_number": 3}, "Mo(SiCl3)Cp(CO)2": {"spin": "singlet", "reacting_bonds": ["Mo–Si 2.36 Å, order 0.98"], "charges_e": ["Mo +0.26"], "dipole_D": 4.23, "symmetry_number": 1}, "CH3CHCH2": {"spin": "singlet", "reacting_bonds": ["H–C 1.10 Å, order 0.96"], "dipole_D": 0.39, "symmetry_number": 1}}, "reaction_enthalpy_at_298_K_kJ_mol": {"ωB97M-V": 24.6, "PW6B95-D3(BJ)": 21.9, "PBE0-D3(BJ)": 28.4, "r²SCAN-D4": 37.9, "range": "16.0 kJ/mol, 57% of their mean size", "signs": "agree"}, "of_which_zero_point_kJ_mol": 0.2, "reaction_entropy_at_298_K_J_mol_K": 22.9, "ωB97M-V_reaction_free_energy_at_1_bar_kJ_mol": {"100 °C": 16.6, "200 °C": 15.1, "300 °C": 13.8, "400 °C": 12.6}, "paths": [{"whole_spin": "singlet", "tries": 224, "path": "The lowest found, which DFT didn't confirm whole, so it has no rate. A lower one may exist.", "stages": [{"saddle_between": "an intermediate that of the reacting bonds has only the old Mo–C and the new Mo–Si and the products' complex, by descents in DFT", "imaginary_mode_cm-1": "908i", "enthalpy_over_the_free_reactants_at_298_K_kJ_mol": {"ωB97M-V": 74.0, "PW6B95-D3(BJ)": 77.0, "PBE0-D3(BJ)": 72.4, "r²SCAN-D4": 85.4, "range": "13.0 kJ/mol, 17% of their mean size", "signs": "agree"}, "of_which_zero_point_kJ_mol": -4.1, "entropy_at_298_K_J_mol_K": -168.8, "parting": ["Mo–C 2.34 Å, order 0.74; summed over that group's 3 donor atoms, 0.81", "H–Si 2.43 Å, order 0.05"], "forming": ["Mo–Si 2.48 Å, order 0.91", "H–C 1.66 Å, order 0.23"], "other_bonds_between_the_two": ["Mo–H 1.69 Å, order 0.58", "C–Si 3.02 Å, order 0.13"], "charge_on_the_first_reactants_atoms_e": 0.23, "structure_Å": "Mo 0.00 0.00 0.00; C 0.31 -4.00 0.12; H 0.83 -4.00 1.09; H -0.34 -4.85 -0.10; C 0.49 -3.01 -0.77; H -0.03 -3.07 -1.73; C 1.36 -1.82 -0.57; H 1.96 -1.91 0.35; H 2.09 -1.75 -1.39; C -1.39 -1.07 1.48; H -1.94 -1.97 1.20; C -0.11 -1.05 2.09; H 0.50 -1.92 2.32; C 0.27 0.30 2.30; H 1.18 0.64 2.78; C -0.80 1.13 1.83; H -0.81 2.22 1.87; C -1.83 0.29 1.33; H -2.79 0.62 0.93; C -0.12 1.71 -1.01; O -0.24 2.71 -1.55; C -1.16 -0.67 -1.51; O -1.84 -0.99 -2.37; Cl 3.32 1.12 -1.64; Si 2.28 0.95 0.14; H 0.94 -0.42 -1.35; Cl 2.31 2.87 0.94; Cl 3.61 -0.08 1.37"}], "lowest_complexes_found": [{"what": "the products' complex", "enthalpy_over_the_free_reactants_at_298_K_kJ_mol": {"ωB97M-V": -57.2, "PW6B95-D3(BJ)": -56.8, "PBE0-D3(BJ)": -63.6, "r²SCAN-D4": -47.1, "range": "16.5 kJ/mol, 29% of their mean size", "signs": "agree"}, "entropy_at_298_K_J_mol_K": -182.0, "parting": ["Mo–C 2.32 Å, order 0.65; summed over that group's 3 donor atoms, 1.26", "H–Si 5.56 Å, order 0.00"], "forming": ["Mo–Si 2.48 Å, order 0.84", "H–C 1.10 Å, order 0.96"], "other_bonds_between_the_two": ["C–Si 2.64 Å, order 0.13", "C–Si 2.56 Å, order 0.17"], "charge_on_the_first_reactants_atoms_e": 0.19}]}], "doubts": ["Some of these results are doubtful; see the notes after them."], "notes_on_the_results": {"doubts": ["On the potential the singlet saddle's descent towards the reactants stops in a strained form, about 76 kJ/mol over them. The way between the two wasn't sought, so the barrier may be higher.", "In DFT the singlet path stops at an intermediate, and the rest of the way wasn't followed, so a higher saddle may have been missed.", "In the product an atom bridges the metal and a Si (Si–Cl 2.15 Å, order 0.83), which its formula doesn't show."]}, "run_times": ["search over shapes, conformers and spins, with the learned potential OrbMol-v2, 4 runs (5 to 23 atoms): 15 to 249 s each on 4 vCPUs (AMD EPYC, Intel Xeon).", "ωB97X-D3(BJ) relaxations and vibrations, and single points in four functionals, in PySCF, 2 runs (5 to 23 atoms): 83 to 2,942 s each on 8 vCPUs (Intel Xeon).", "ωB97X-D3(BJ) relaxations and vibrations, and single points in four functionals, in PySCF (19 atoms): 12,441 s on 16 vCPUs (AMD EPYC).", "ωB97X-D3(BJ) relaxations and vibrations, and single points in four functionals, in PySCF (9 atoms): 117 s on 4 vCPUs (AMD EPYC).", "search for a reaction's path, with the learned potential OrbMol-v2, 2 runs (28 atoms): 2,140 to 2,259 s each on 16 vCPUs (AMD EPYC).", "ωB97X-D3(BJ) saddle search and vibrations, and single points in four functionals, in PySCF (28 atoms): 21,192 s on 32 vCPUs (AMD EPYC).", "ωB97X-D3(BJ) relaxation of a complex, its vibrations, and single points in four functionals, in PySCF (28 atoms): 6,282 s on 32 vCPUs (AMD EPYC)."]}